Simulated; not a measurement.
{"reaction": "MoBr4 + HI → MoBr3I + HBr", "what": "Protolysis in the gas: the I of HI takes the place of Br on Mo, and that leaves with its H.", "about": "One reaction of two uncharged molecules in the gas. The first is a precursor for atomic layer or chemical vapour deposition, a fragment of one or the product of its earlier exchanges, and the other a co-reactant, etchant, by-product or radical that it may meet. Such reactions run where doses overlap, and are only analogues of those on a surface. The reaction was listed by rule, so the same pair may react faster in another way, and its molecules may never have been made. Each is taken as a monomer, though some, such as BH3 and many of Al's, dimerise. Formulas show which atoms are joined, and no multiple bonds.", "method": {"program": "PySCF 2.15.1, in Gaussian basis sets with density fitting. Elements beyond Kr have scalar-relativistic core potentials, and lighter ones no relativity.", "search": "The learned potential OrbMol-v2 searched each molecule's shapes, conformers and spins. It sought the path from random guesses with the bonds half made, and by drawing the free molecules together, and followed each saddle down on both sides. Isomers of one complex are taken to interconvert freely.", "structures": "The lowest few forms of each molecule and the lowest path's saddles were relaxed in ωB97X-D3(BJ), in def2-TZVP with def2-SVP on C and H. So were that path's intermediates, and the reactants' complex and the deepest one where the potential binds them by over 34 kJ/mol, in one whole spin. That functional also gave the harmonic vibrations (by finite differences), the dipoles, the Mayer bond orders and the Hirshfeld charges, whose free atoms are spherical, spin-restricted Hartree–Fock ones.", "energies": "Single points on those structures in def2-TZVPD, with no counterpoise correction. ωB97M-V is the main method, and each molecule has the spin that is lowest in it. Open shells are unrestricted, and so is a singlet saddle, pair's complex or molecule with a partly filled d shell, where ωB97X-D3(BJ) finds that lower. Those states were tested for stability only in that functional, from which the others start. The d⁰ molecules of Cr, Ru and Os were tested too, unless a doubt says otherwise, but are taken as open shells only where all four functionals prefer that by 8 kJ/mol or more, since exact exchange favours it. Other singlet molecules are restricted and untested. r²SCAN has no exact exchange, and usually puts barriers too low. Spin–orbit coupling is left out, but for the levels of free O, OH and halogen atoms, which are from separate first-order PBE0 runs in our DFT code.", "CCSD(T)": "On restricted Hartree–Fock orbitals with a frozen core, in def2-TZVPP, plus MP2's change on going to def2-QZVPP. It isn't extrapolated to a complete basis. Transition metals' outer s and p shells, and the d shells of Ga to Br and In to I, are correlated in these valence bases with no counterpoise correction, which overbinds their saddles and complexes (by up to 26 kJ/mol, or 39%, in a few tests in MP2).", "thermal_terms": "Ideal gases at 1 bar, of rigid rotors with unscaled harmonic vibrations, each in one conformer. The entropy of modes under about 100 cm⁻¹ is damped by Grimme's formula. All the methods share these terms.", "rates": "Transition-state theory from the free reactants over each saddle, with Eckart's tunnelling. That is in series with their meeting, as hard spheres 5 Å across, and with the products' parting, by detailed balance with such a meeting (or for a single product, with its falling apart at kT/h). They're forward rates, in the limit of high pressure, with any complex in a steady state. An error of 10 kJ/mol changes one eightfold at 300 °C. The shared entropies' error can be tenfold too, and isn't in the spread."}, "known_errors": ["Against measurements on small molecules, ωB97M-V missed three of our five marks. Its reaction enthalpies are off by 7 kJ/mol on average (8%) in 27 cases with no transition metal, which passed, and by 20 (24%) in 14 with one, which missed. Its 16 rates of abstraction are off threefold on average, which passed. Its 12 other rates are off twentyfold, and their changes between like cases by 106%, which missed. The worst are its only two of transition metals: Ti(NMe2)4 with NH3 is ten million times too slow, for no known reason, and Fe(CO)4 with H2, which changes spin, 20,000 times too fast. Its 20 activation energies are off by 7 kJ/mol (42%), which missed. In that order CCSD(T), which lacks that Ti case, is off by 6%, 16%, elevenfold, eightfold and 21%. Four more cases have no calculated rate. Nearly all the rates are of silanes and germanes, and none is of Mo, W, Ru, Rh or Ir, nor of an exchange between centres, a silylation, an addition to an oxo or a transfer of O.", "In 47 random cases with a rate, most of them small, a separate search from other random starts gave one over ten times higher in 1 (2%), by 300,000 times, and over ten times lower in 2.", "DFT refines only the potential's lowest saddle for a stage, unless that fails. "], "molecules": {"MoBr4": {"spin": "triplet", "other_spins_over_it_kJ_mol": {"singlet, as one determinant that mixes spins (⟨S²⟩ is 1.00 in ωB97M-V), so the pure spin's gap can be twice this": {"ωB97M-V": 33.7, "PW6B95-D3(BJ)": 31.6, "PBE0-D3(BJ)": 34.6, "r²SCAN-D4": 41.5}}, "reacting_bonds": ["Mo–Br 2.36 Å, order 1.17"], "charges_e": ["Mo +0.49"], "dipole_D": 0.0, "symmetry_number": 12}, "HI": {"spin": "singlet", "reacting_bonds": ["H–I 1.61 Å, order 0.99"], "dipole_D": 0.51, "symmetry_number": 1}, "MoBr3I": {"spin": "triplet", "other_spins_over_it_kJ_mol": {"singlet, as one determinant that mixes spins (⟨S²⟩ is 1.00 in ωB97M-V), so the pure spin's gap can be twice this": {"ωB97M-V": 33.6, "PW6B95-D3(BJ)": 31.3, "PBE0-D3(BJ)": 34.2, "r²SCAN-D4": 40.9}}, "reacting_bonds": ["Mo–I 2.54 Å, order 1.28"], "charges_e": ["Mo +0.45"], "dipole_D": 0.32, "symmetry_number": 3}, "HBr": {"spin": "singlet", "reacting_bonds": ["H–Br 1.42 Å, order 0.99"], "dipole_D": 0.95, "symmetry_number": 1}}, "reaction_enthalpy_at_298_K_kJ_mol": {"ωB97M-V": 2.1, "PW6B95-D3(BJ)": -2.5, "PBE0-D3(BJ)": -2.4, "r²SCAN-D4": -0.2, "CCSD(T)": -5.4, "range": "7.5 kJ/mol, of values near zero", "signs": "differ"}, "of_which_zero_point_kJ_mol": 1.4, "reaction_entropy_at_298_K_J_mol_K": 9.2, "ωB97M-V_reaction_free_energy_at_1_bar_kJ_mol": {"100 °C": -1.3, "200 °C": -2.2, "300 °C": -3.0, "400 °C": -3.8}, "paths": [{"whole_spin": "triplet", "tries": 192, "path": "The lowest found. A lower one may exist.", "stages": [{"saddle_between": "the reactants' complex and the products' complex, by descents in DFT", "imaginary_mode_cm-1": "114i", "enthalpy_over_the_free_reactants_at_298_K_kJ_mol": {"ωB97M-V": 55.1, "PW6B95-D3(BJ)": 47.3, "PBE0-D3(BJ)": 42.2, "r²SCAN-D4": 51.9, "range": "12.9 kJ/mol, 26% of their mean size", "signs": "agree"}, "of_which_zero_point_kJ_mol": 3.5, "entropy_at_298_K_J_mol_K": -139.7, "parting": ["Mo–Br 2.57 Å, order 0.63", "H–I 2.34 Å, order 0.17"], "forming": ["Mo–I 2.71 Å, order 0.90", "H–Br 1.48 Å, order 0.79"], "charge_on_the_first_reactants_atoms_e": 0.11, "spin_on_them": 1.88, "structure_Å": "Mo 0.00 0.00 0.00; Br -1.38 -1.42 1.26; Br -1.24 1.13 -1.64; Br 2.48 0.42 0.49; Br 0.89 -1.74 -1.49; I -0.26 2.03 1.78; H 1.99 1.48 1.41"}]}], "rates": {"°C": [100, 200, 300, 400], "log10_rate_constant_cm3_per_molecule_and_s": {"ωB97M-V": [-21.4, -19.6, -18.4, -17.5], "PW6B95-D3(BJ)": [-20.3, -18.7, -17.7, -16.9], "PBE0-D3(BJ)": [-19.6, -18.2, -17.2, -16.5], "r²SCAN-D4": [-21.0, -19.2, -18.1, -17.2], "range": [1.8, 1.4, 1.2, 1.0]}, "ωB97M-V_log10_chance_per_collision": [-11.8, -10.0, -8.8, -8.0], "ωB97M-V_limited_at_300_°C_by": "a saddle", "ωB97M-V_tunnelling_factor_at_the_highest_saddle": [1.0, 1.0, 1.0, 1.0]}, "run_times": ["search over shapes, conformers and spins, with the learned potential OrbMol-v2, 4 runs (2 to 5 atoms): 7 to 18 s each on 4 vCPUs (AMD EPYC, Intel Xeon).", "ωB97X-D3(BJ) relaxations and vibrations, and single points in four functionals, in PySCF, 2 runs (5 atoms): 4,558 to 6,673 s each on 16 vCPUs (Intel Xeon).", "ωB97X-D3(BJ) relaxations and vibrations, and single points in four functionals, in PySCF, 2 runs (2 atoms): 10 to 11 s each on 4 vCPUs (AMD EPYC).", "search for a reaction's path, with the learned potential OrbMol-v2, 2 runs (7 atoms): 105 to 240 s each on 16 vCPUs (AMD EPYC).", "ωB97X-D3(BJ) saddle search and vibrations, and single points in four functionals, in PySCF (7 atoms): 5,925 s on 8 vCPUs (AMD EPYC).", "CCSD(T) in a triple-zeta basis, and MP2 in that and a quadruple-zeta one, in PySCF, 2 runs (5 atoms): 3,244 to 6,309 s each on 32 vCPUs (AMD EPYC, Intel Xeon).", "CCSD(T) in a triple-zeta basis, and MP2 in that and a quadruple-zeta one, in PySCF, 2 runs (2 atoms): 5 to 6 s each on 4 vCPUs (AMD EPYC)."]}